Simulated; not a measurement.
{"formula": "TiPd3Au4", "space_group": "Immm", "property": "orbital make-up of the electronic states", "method": {"name": "r²SCAN, with Löwdin's projections of the states", "program": "our DFT code", "known_error": "In our tests on 61 crystals, our DFT code and VASP agreed within 0.05 eV on a centre and 1 point on a share nine times in ten, but another choice of orbitals often changes a share by 10 to 60% of itself, and typically moves a centre by 0.1 eV, or by 0.3 for an early metal's d and 0.7 for a metal's p."}, "notes": ["Our DFT code projects the states on free atoms' orbitals, made orthogonal by Löwdin's method, and our own script averages over energy, so counts and shares are approximate.", "A shell's centre is the mean energy of the middle 80% of its filled states, over all its element's atoms, and its marks are the means around their 10% and 90% points. Its count includes its share of the bonds, so a formally empty shell has one too.", "Energies are from the Fermi level, and states are counted down to −12 eV, or −17 for Ti 3d. A shell may have gaps between its marks, so its centre is a mean and needn't be a level. Weight in a distant band can pull a mark far out, and the centre too.", "Densities of states are of both spins, and are converged to about 5%, except beside narrow peaks and in dips. Those at the Fermi level are averaged over about 0.1 eV, so beside a steep edge they take in its tail.", "The rest of the states lies in shells that aren't named, such as most elements' outer s, or in no orbital, as between the atoms. Most metals' empty p shells aren't projected on, so their neighbours' counts and shares take in part of that weight.", "These states are calculated without spin–orbit coupling, which would split Au 5d."], "values": {"filled_shells": {"Ti 3d": {"electrons_per_atom": 2.7, "centre_eV": -2.7, "lower_mark_eV": -5.5, "upper_mark_eV": -0.3}, "Pd 4d": {"electrons_per_atom": 9.3, "centre_eV": -2.98, "lower_mark_eV": -5.4, "upper_mark_eV": -1.3}, "Au 5d": {"electrons_per_atom": 9.7, "centre_eV": -4.42, "lower_mark_eV": -6.2, "upper_mark_eV": -2.1}}, "states_at_the_fermi_level_per_eV_per_atom": 0.37, "mean_states_per_eV_per_atom_in_ranges_from_the_fermi_level": {"−1.5 to 0 eV": 0.64, "−0.3 to 0 eV": 0.44, "0 to 0.3 eV": 0.42, "0 to 1.5 eV": 0.74}, "shares_at_the_fermi_level_percent": {"Ti 3d": 30, "Pd 4d": 20, "Au 5d": 12, "the rest": 38}, "states_at_the_fermi_level_per_eV_per_atom_of_its_element": {"Ti 3d": 0.89, "Pd 4d": 0.19, "Au 5d": 0.089}}, "structure": {"cell": {"a": 3.888, "b": 4.054, "c": 16.431}, "sites": [["Ti", "2a", 0, 0, 0], ["Pd", "2c", 0.5, 0.5, 0], ["Pd", "4j", 0.5, 0, 0.1157], ["Au", "4i", 0, 0, 0.2541], ["Au", "4j", 0.5, 0, 0.3812]], "relaxed_in": "r²SCAN", "starting_structure": "a guess, made by putting other elements into another crystal's structure, and relaxing or resizing it with learned potentials"}, "ground_state": {"method": "r²SCAN", "program": "our DFT code", "energy_above_hull_meV_per_atom": 0, "magnetic_order": "none"}, "notes_on_the_results": {"notes": ["Within 1.5 eV of the Fermi level the density of states, per eV and atom and averaged over about 0.1 eV, is highest (1.41) at +1.00 eV. It stays above half of that from +0.63 to +1.48 eV. Within 1.5 eV of the Fermi level it is lowest (0.37) at the Fermi level."]}, "run_times": {"this_property": ["Our DFT code, r²SCAN single point with density of states (8 atoms, 9×9×9 k-mesh, 17×17×17 k-mesh for the density of states): 40 s on 16 vCPUs (AMD EPYC)."]}}